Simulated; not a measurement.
{"property": "binding of a point defect to a dislocation", "host": "Au", "host_structure": "fcc", "dislocation": "1/2⟨110⟩ edge dislocation", "burgers_vector": "1/2⟨110⟩, 2.89 Å long", "line": "⟨112⟩", "glide_plane": "{111}", "defect": "Sn in place of Au", "series": ["Substitutes for Au, and its vacancy, at the 1/2⟨110⟩ edge dislocation in Au, by defect", "Sn in place of Au at the dislocations of Au, by dislocation", "Substitutional Sn at the 1/2⟨110⟩ edge dislocation in fcc elements, by host"], "definition": "The defect's energy in the perfect crystal less that at its best place found at the core, each over the same cell without it, so that a positive value means attraction. The defect is defined by the atoms added and removed, and may take any shape.", "cell": "A periodic cell of 744 atoms, 10.0 Å long along the line, has two straight dislocations of opposite sign. Each lies 26 Å from the nearest other, and the cell was strained to cancel its mean normal stresses across the line, which leaves shear stresses of up to 0.5 GPa. Like dislocations repeat every 45 Å on a glide plane, which makes a split or spread core narrower than a lone one. One dislocation takes the defect.", "method": "Plane-wave PAW DFT in our DFT code, at 0 K, with no vibrations or spin–orbit coupling. Every run has a cutoff of 330 eV (the middle of its fade, and below the program's default for many elements), with our DFT code's larger frozen core for Au, and Gaussian smearing of 0.25 eV. PBEsol relaxed the structures, at its own lattice. The values in r²SCAN and RPBE are single points on those, scaled to each one's own volume. Each supercell's energy follows our DFT code's search for lower electronic states, magnetic ones included. The reference is a perfect supercell of 288 atoms with the same length along the line. Forces are under 0.02 eV/Å, with the atoms over 12 Å across the line from the defect held, on a 1×1×2 k-mesh that is shifted by a quarter step. Half-shifted meshes of 2×2×6 and 3×3×6 in the two cells, run from the same moments with no new search, change PBEsol's binding by +0.09 eV, which is added to each method's value. They also decide between places within 0.08 eV.", "search": "At the core the learned potential PET-MAD made 38 relaxations, from unlike sites and from random leaps. DFT relaxed 6 structures: the lowest of those and some sites picked for their strain or bonding. The perfect crystal was searched likewise, with 1 in DFT.", "known_errors": "This kind of calculation narrowly missed its check against measurements. r²SCAN gave 9 of 13 bindings within a factor of 1.5 (median error 18%), while H in Al, N in Fe, O in Ta and Ag in Al were 36 to 70% too weak. Differences between like cases had 13 of 16 signs right, but a median error of 53%, where 50% was allowed. That covers only the hosts Al, Fe, Ni, Cu, Ag, Ta and W. In a test with embedded-atom potentials, this cell bound a vacancy 16% more strongly in Al and 26% more strongly in Cu than a cell over twice as wide. In 5 DFT repeats, a line at least half as long again changed the binding by 0.015 eV (3%) on average. In 11 random cases, a search twice as wide and from another seed changed none by over 0.03 eV (3%). On nine bindings in Al, Cu, Mo and W, eight of them in smaller cells, r²SCAN in VASP differed by 0.012 eV (2%) on average, and by at most 0.035 eV (9%). On 27 in Al, Nb and Ta it differed by 0.029 eV (4%) on average, and most for Fe, whose moments differed too: by 0.12 eV (14%) in Ta, and by 0.23 eV in Nb, where our DFT code found no binding. In 58 tests of r²SCAN, PBEsol and RPBE on small cells, these settings gave forces within 0.5% of those at 600 eV with the default cores.", "doubts": ["Some of these results are doubtful; see the notes after them."], "binding_energy_eV": {"PBEsol": 0.29, "r²SCAN": 0.3, "RPBE": 0.29}, "agreement": "All find attraction. They span 0.01 eV, or 3% of their mean size.", "by_place": {"about": "PBEsol's binding at each unlike place that it relaxed, on the relaxations' mesh, plus the finer meshes' change of the best place's binding. So the other rows can be 0.1 eV off.", "columns": ["x from the core's middle (Å)", "y", "the clean site's volume (% over the crystal's)", "nearest atoms", "binding (eV)"], "rows": [[-1.6, 1.5, 4.3, "12 Au at 2.82–3.25 Å", 0.29], [-3.1, 1.5, 4.9, "12 Au at 2.82–3.25 Å", 0.28], [-4.6, 1.6, 5.3, "12 Au at 2.82–3.27 Å", 0.26], [-4.2, -0.8, -1.4, "12 Au at 2.78–3.42 Å", 0.05], [-5.6, -0.8, -1.3, "11 Au at 2.77–3.02 Å", 0.03], [15.3, -0.4, 0.0, "12 Au at 2.88–2.94 Å", -0.03, "between the dislocations"]]}, "structures_in_PBEsol": {"about": "Of the main states. Atoms are given in Å from the guest, with z along the line, and at the core y normal to {111}. The crystal's nearest neighbours are 2.89 Å apart. A Löwdin charge depends on its basis, and suits only a comparison of the two places.", "clean_core": {"atoms_unlike_the_crystal's_by_common_neighbour_analysis_in_5.00_ang_of_line": {"hcp": 10, "other": 9}}, "at_the_core": {"ang_from_the_core's_middle": 2.2, "side": "away from the extra half-plane (stretched)", "clean_site's_Voronoi_volume_percent_over_the_crystal's": 4.3, "nearest_atoms": "12 Au at 2.82–3.25 Å", "ang_off_its_site": 0.02, "host_atoms_that_moved_over_0.3_bonds": 0, "Lowdin_charge_e": -0.66, "moment_added_to_the_cell_muB": 0.0, "atoms": ["Sn 0.00 0.00 0.00", "Au 0.15 -2.35 -1.54", "Au 1.60 2.23 0.70", "Au -1.60 2.24 0.65", "Au -1.23 -2.41 1.03", "Au -0.02 2.22 -1.86", "Au -1.65 0.00 2.46", "Au 1.62 -0.01 2.53", "Au 1.54 -2.39 0.96", "Au 1.59 -0.01 -2.56", "Au -1.66 0.00 -2.62", "Au 3.18 -0.02 -0.03", "Au -3.24 0.02 -0.15", "Au -2.60 -2.41 -1.40", "Au -0.01 2.22 3.16", "Au 2.91 -2.39 -1.52", "Au 0.16 -2.36 3.46", "Au 3.10 2.24 -1.82", "Au -3.10 2.29 -1.88"]}, "in_the_perfect_crystal": {"nearest_atoms": "12 Au at 2.91–2.92 Å", "ang_off_its_site": 0.0, "host_atoms_that_moved_over_0.3_bonds": 0, "Lowdin_charge_e": -0.7, "moment_added_to_the_cell_muB": 0.0, "atoms": ["Sn 0.00 0.00 0.00", "Au 1.46 2.38 0.83", "Au -1.46 -2.38 -0.83", "Au -1.46 0.00 -2.52", "Au -1.46 0.00 2.52", "Au 1.46 0.00 2.52", "Au 1.46 0.00 -2.52", "Au -1.46 2.38 0.83", "Au 1.46 -2.38 -0.83", "Au -2.92 0.00 0.00", "Au 2.92 0.00 0.00", "Au 0.00 2.38 -1.69", "Au 0.00 -2.38 1.69", "Au 0.00 2.36 3.32", "Au 0.00 -2.37 -3.32", "Au 2.89 2.36 -1.67", "Au -2.89 -2.36 1.68", "Au -2.90 2.36 -1.67", "Au 2.90 -2.36 1.68"]}}, "notes_on_the_results": {"doubts": ["The other methods borrow the main one's correction for the k-mesh. For this guest their difference from it changes between perfect supercells, so their bindings may be a tenth or more off."]}, "run_times": ["PBEsol relaxation of the host alone in the dipole's cell, with a search for lower electronic states, in our DFT code (744 atoms): 308 s on one H100.", "a search of a defect's sites and shapes, with the learned potential PET-MAD, 2 runs (288 to 744 atoms): 131 to 189 s each on 16 vCPUs (AMD EPYC 9755).", "PBEsol relaxation of the defect in the dipole's cell, with a search for lower electronic states, in our DFT code, 6 runs (744 atoms): 237 to 250 s each on one H100.", "PBEsol single point of the host alone in the dipole's cell, on a finer mesh, in our DFT code (744 atoms): 249 s on one H100.", "PBEsol single point of the defect in the dipole's cell, on a finer mesh, in our DFT code, 3 runs (744 atoms): 162 to 256 s each on one H100.", "r²SCAN single point of the defect in the dipole's cell, with a search for lower electronic states, in our DFT code (744 atoms): 332 s on one H100.", "r²SCAN single point of the host alone in the dipole's cell, with a search for lower electronic states, in our DFT code (744 atoms): 338 s on one H100.", "RPBE single point of the defect in the dipole's cell, with a search for lower electronic states, in our DFT code (744 atoms): 201 s on one H100.", "RPBE single point of the host alone in the dipole's cell, with a search for lower electronic states, in our DFT code (744 atoms): 200 s on one H100.", "PBEsol relaxation of the host alone in the perfect supercell, with a search for lower electronic states, in our DFT code (288 atoms): 30 s on one H100.", "PBEsol relaxation of the defect in the perfect supercell, with a search for lower electronic states, in our DFT code (288 atoms): 38 s on one H100.", "PBEsol single point of the host alone in the perfect supercell, on a finer mesh, in our DFT code (288 atoms): 30 s on one H100.", "PBEsol single point of the defect in the perfect supercell, on a finer mesh, in our DFT code (288 atoms): 35 s on one H100.", "r²SCAN single point of the defect in the perfect supercell, with a search for lower electronic states, in our DFT code (288 atoms): 43 s on one H100.", "r²SCAN single point of the host alone in the perfect supercell, with a search for lower electronic states, in our DFT code (288 atoms): 42 s on one H100.", "RPBE single point of the defect in the perfect supercell, with a search for lower electronic states, in our DFT code (288 atoms): 30 s on one H100.", "RPBE single point of the host alone in the perfect supercell, with a search for lower electronic states, in our DFT code (288 atoms): 31 s on one H100."]}